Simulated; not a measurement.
{"material": "F-43m BeS(110) on R-3c AlF₃(10-14)", "family": "junctions of semiconductors and insulators", "design": {"substrate": "AlF3", "film": "BeS", "fit": 1}, "method": "One abrupt interface between two stoichiometric slabs in vacuum, at 0 K, with the film strained to the substrate. Indices are on the axes of each space group's standard setting. Each crystal was relaxed beforehand in r²SCAN+rVV10 in VASP. The learned potential PET-MAD ranked its faces and endings, and with D3 chose the arrangement, and but for magnetic metals and some other magnets set the film's thinning and inner displacements and each slab's far face, which DFT holds as they are. r²SCAN+rVV10 in our DFT code (PAW, 480 eV, dipole correction) relaxed up to 6 Å on each side of the interface, and the same atoms of each slab alone, for up to three pairs of endings. The values are those of the pair with the highest work of separation less the cost of its two cuts, which is the potential's less what the bare slabs gain in DFT. Band edges are those of the unstrained bulk crystals in HSE06, plus any spin–orbit shift from r²SCAN in VASP, lined up by the atoms' potentials in each slab's middle, and followed to the interface along any field there.", "check_against_measurements": {"summary": "The valence offsets were compared with published measurements on 103 pairs, whatever face was measured, and the conduction offsets on 40, many of them derived from measured gaps. They were 0.91 and 0.93 eV off (root mean square). Half of the valence offsets were within 0.38 eV, but 19 missed by over 1 eV, and the worst by 3.9 eV. Sorted afterwards, those with a face that is said to be made neutral by a partly filled plane, or with a warning of a field, did no better than predicting no change, and those with a gap of over 6 eV were about 1.2 eV off. The work and the dipole are unchecked. About a fifth of the library was added after this comparison: most of its magnets, ordered alloys and semimetals, every crystal of over 24 atoms, and those with Pr, Nd or a noble gas.", "properties": {"valence offset": {"bar": "missed, with a mean error in a change of 0.92 eV, against a bar of 0.35 and 1.76 for predicting no change", "least_change_taken_as_resolved": "0.95 eV"}, "conduction offset": {"bar": "missed, with a mean error in a change of 0.70 eV, against a bar of 0.35 and 1.42 for predicting no change", "least_change_taken_as_resolved": "0.95 eV"}}}, "known_limit": "Our DFT code often warns that a k-mesh, which is shifted off Γ, lacks the crystal's symmetry. For 107 bulk crystals with that warning, the HSE06 gaps were within 0.1 eV of VASP's. Its effect on the slabs is untested.", "warnings": ["Nothing tests how far the two crystals would react in time, or whether this interface could be grown. Other faces, endings or oxygen contents can give very different values."], "caution": "Some of these results are doubtful; see the notes after them.", "substrate": {"formula": "AlF3", "space_group": "R-3c", "lattice_lengths_A": [4.795, 4.795, 12.48], "face": "(10-14)", "cells_in_the_ending": 1, "outer_planes_before_relaxing": "F, F at 0.5 Å, Al₂F₂ at 1.5 Å, F₂ at 2.5 Å (the cut goes through a plane of F₂, and leaves it partly filled, with F)", "on_the_relaxed_bare_face": "each element's outermost atom lies at a depth of 0.0 Å for F and 1.4 Å for Al", "hse06_gap_eV": 10.75, "r2scan_rvv10_gap_without_spin_orbit_coupling_eV": 9.22, "spin_orbit_coupling_included": false, "bare_ionisation_energy_eV": 14.1, "bare_electron_affinity_eV": 3.35}, "film": {"formula": "BeS", "space_group": "F-43m", "lattice_lengths_A": [4.865, 4.865, 4.865], "face": "(110)", "cells_in_the_ending": 1, "outer_planes_before_relaxing": "BeS, BeS at 1.7 Å", "on_the_relaxed_bare_face": "each element's outermost atom lies at a depth of 0.0 Å for S and 0.5 Å for Be", "note": "The lattice lengths are the unstrained crystal's, and the bare levels the strained film's.", "hse06_gap_eV": 4.08, "r2scan_rvv10_gap_without_spin_orbit_coupling_eV": 3.53, "spin_orbit_coupling_included": false, "bare_ionisation_energy_eV": 7.16, "bare_electron_affinity_eV": 3.08}, "fit": "2 cells of BeS(110) on 1 of AlF₃(10-14), with [001] along [1-210], in 33.2 Å² and 108 atoms; the film is strained by +0.7% and −1.4% in the plane and +0.5% along its normal", "values": {"valence_offset_eV": 5.05, "conduction_offset_eV": -1.62, "work_of_separation_J_per_m2": 1.08, "shortest_distance_across_A": 1.57, "interface_dipole_eV": -1.89, "alignment": "straddling (type I), with the lower conduction edge in BeS and the higher valence edge in BeS"}, "standard_errors": {}, "definitions": {"valence_offset_eV": "The film's valence edge less the substrate's.", "conduction_offset_eV": "The film's conduction edge less the substrate's.", "work_of_separation_J_per_m2": "The energy to part the interface into two relaxed slabs, with the film still strained.", "shortest_distance_across_A": "The shortest distance between an atom of the substrate and one of the film.", "interface_dipole_eV": "How far joining raises the film's levels against the substrate's, from where a common vacuum level puts them."}, "search": ["the learned potential PET-MAD, with D3's dispersion, relaxed 32 placings of 3 pairs of endings, and has a work of separation of 1.09 J/m² for this one", "AlF₃ ends, before relaxing and in one cell of its face, in F, F at 0.5 Å, Al₂F₂ at 1.5 Å, F₂ at 2.5 Å (the cut goes through a plane of F₂, and leaves it partly filled, with F)", "BeS ends, before relaxing and in one cell of its face, in BeS, BeS at 1.7 Å"], "other_endings": ["in the same DFT with AlF₃ ending in F₂, Al₂F₂ at 1.0 Å, F₂ at 2.0 Å, F₂ at 2.5 Å, which ranks 0.16 J/m² behind: valence offset +4.80 eV, conduction offset −1.86 eV, dipole −2.11 eV and work of separation 0.92 J/m², with a bare ionisation energy of 14.07 eV for AlF₃ and Be–F nearest across (its joined cell's furthest atom, of F, moved 0.81 Å)", "in the same DFT with AlF₃ ending in F₂, Al₂F₂ at 1.5 Å, F₂ at 2.5 Å, F₂ at 3.0 Å, which ranks 0.19 J/m² behind: valence offset +7.17 eV, conduction offset +0.51 eV, dipole +0.24 eV and work of separation 0.89 J/m², with a bare ionisation energy of 14.10 eV for AlF₃ and Be–F nearest across (its joined cell's furthest atom, of F, moved 2.13 Å; less sure, for a rearranged joined cell and a rearranged bare slab)"], "bonding": "shortest distance across 1.57 Å (Be–F, the film's atom first); contacts within 1.17 times their covalent radii and 0.7 Å of both atoms' shortest: Be–F 6.0 per nm² at 1.57–1.58 Å, S–Al 6.0 per nm² at 2.49 Å", "structure": {"cell_A": [[4.795, 0.0, 0.0], [0.0, 6.925, 0.0], [0.0, 0.0, 51.84]], "symbols": "F F Al Al F F F F F F Al Al F F F F F F Al Al F F F F F F Al Al F F F F F F Al Al F F F F F F Al Al F F F F F F Al Al F F F F F F Al Al F F F F Be S Be S Be S Be S Be S Be S Be S Be S Be S Be S Be S Be S Be S Be S Be S Be S Be S Be S Be S Be S Be S Be S", "substrate_atoms": 64, "positions_from_the_learned_potential_A": [[2.07, 1.11, 6.62], [3.2, 4.78, 6.86], [2.38, 1.0, 8.23], [2.41, 4.5, 8.29], [2.83, 2.75, 8.35], [1.82, 6.2, 8.38], [0.88, 4.07, 9.13], [3.87, 0.61, 9.13], [1.38, 1.33, 9.68], [3.36, 4.79, 9.76], [0.01, 4.32, 10.7], [4.78, 0.86, 10.69], [0.49, 6.06, 10.73], [4.28, 2.59, 10.71], [3.31, 0.45, 11.66], [1.48, 3.91, 11.66], [3.85, 4.59, 12.22], [0.96, 1.14, 12.19], [2.4, 0.71, 13.2], [2.4, 4.18, 13.2], [2.88, 2.44, 13.2], [1.91, 5.91, 13.2], [0.96, 3.77, 14.19], [3.84, 0.31, 14.19], [1.44, 0.98, 14.7], [3.35, 4.44, 14.7], [4.8, 4.03, 15.69], [4.8, 0.57, 15.69], [0.48, 5.76, 15.69], [4.31, 2.3, 15.69], [3.35, 0.16, 16.69], [1.44, 3.63, 16.69], [3.84, 4.3, 17.19], [0.96, 0.83, 17.19], [2.4, 0.43, 18.19], [2.4, 3.89, 18.19], [2.88, 2.16, 18.19], [1.91, 5.62, 18.19], [0.96, 3.48, 19.18], [3.84, 0.02, 19.18], [1.44, 0.69, 19.69], [3.35, 4.15, 19.69], [4.8, 3.75, 20.68], [4.8, 0.29, 20.68], [0.48, 5.48, 20.68], [4.31, 2.02, 20.68], [3.42, 6.8, 21.77], [1.45, 3.34, 21.68], [3.84, 4.02, 22.2], [0.99, 0.57, 22.15], [2.38, 0.16, 23.21], [2.39, 3.62, 23.18], [2.89, 1.88, 23.2], [1.9, 5.36, 23.18], [0.94, 3.23, 24.17], [3.62, 6.66, 24.47], [1.29, 0.5, 24.59], [3.29, 3.89, 24.72], [4.78, 3.49, 25.68], [0.04, 0.07, 25.77], [0.4, 5.2, 25.57], [4.25, 1.8, 25.54], [1.39, 2.76, 26.66], [1.42, 6.69, 26.92], [2.76, 5.84, 44.73], [3.69, 0.65, 45.22], [0.03, 0.65, 43.45], [1.22, 5.84, 43.39], [2.43, 5.84, 41.66], [3.63, 0.65, 41.69], [0.03, 0.65, 39.96], [1.22, 5.84, 39.96], [2.42, 5.84, 38.23], [3.62, 0.65, 38.23], [0.03, 0.65, 36.5], [1.22, 5.84, 36.5], [2.42, 5.84, 34.77], [3.62, 0.65, 34.77], [0.03, 0.65, 33.04], [1.22, 5.84, 33.04], [2.44, 5.84, 31.34], [3.62, 0.66, 31.33], [0.05, 0.65, 29.62], [1.21, 5.82, 29.65], [2.38, 6.04, 27.96], [3.69, 0.67, 27.9], [2.76, 2.38, 44.73], [3.69, 4.11, 45.22], [0.03, 4.11, 43.45], [1.22, 2.38, 43.39], [2.43, 2.38, 41.66], [3.63, 4.11, 41.69], [0.03, 4.11, 39.96], [1.22, 2.38, 39.96], [2.42, 2.38, 38.23], [3.62, 4.11, 38.23], [0.03, 4.11, 36.5], [1.22, 2.38, 36.5], [2.42, 2.38, 34.77], [3.62, 4.11, 34.77], [0.03, 4.11, 33.04], [1.22, 2.38, 33.04], [2.43, 2.39, 31.32], [3.63, 4.11, 31.31], [0.0, 4.11, 29.55], [1.22, 2.39, 29.61], [2.37, 2.48, 27.86], [3.61, 4.15, 27.78]], "relaxed_positions_A": [[2.07, 1.11, 6.62], [3.2, 4.78, 6.86], [2.38, 1.0, 8.23], [2.41, 4.5, 8.29], [2.83, 2.75, 8.35], [1.82, 6.2, 8.38], [0.88, 4.07, 9.13], [3.87, 0.61, 9.13], [1.38, 1.33, 9.68], [3.36, 4.79, 9.76], [0.01, 4.32, 10.7], [4.78, 0.86, 10.69], [0.49, 6.06, 10.73], [4.28, 2.59, 10.71], [3.31, 0.45, 11.66], [1.48, 3.91, 11.66], [3.85, 4.59, 12.22], [0.96, 1.14, 12.19], [2.4, 0.71, 13.2], [2.4, 4.18, 13.2], [2.88, 2.44, 13.2], [1.91, 5.91, 13.2], [0.96, 3.77, 14.19], [3.84, 0.31, 14.19], [1.44, 0.98, 14.7], [3.35, 4.44, 14.7], [4.8, 4.03, 15.69], [4.8, 0.57, 15.69], [0.48, 5.76, 15.69], [4.31, 2.3, 15.69], [3.35, 0.16, 16.69], [1.44, 3.63, 16.69], [3.84, 4.3, 17.19], [0.96, 0.83, 17.19], [2.4, 0.43, 18.19], [2.4, 3.89, 18.19], [2.88, 2.16, 18.19], [1.91, 5.62, 18.19], [0.96, 3.48, 19.18], [3.84, 0.02, 19.18], [1.44, 0.69, 19.69], [3.35, 4.15, 19.69], [4.8, 3.75, 20.68], [4.8, 0.29, 20.68], [0.48, 5.48, 20.68], [4.31, 2.02, 20.68], [3.41, 6.8, 21.76], [1.45, 3.34, 21.67], [3.84, 4.02, 22.19], [0.99, 0.57, 22.14], [2.38, 0.16, 23.21], [2.39, 3.62, 23.18], [2.89, 1.89, 23.19], [1.9, 5.36, 23.17], [0.93, 3.24, 24.16], [3.63, 6.67, 24.45], [1.29, 0.5, 24.58], [3.29, 3.89, 24.71], [4.78, 3.49, 25.67], [0.04, 0.08, 25.76], [0.39, 5.2, 25.55], [4.26, 1.8, 25.53], [1.39, 2.78, 26.65], [1.42, 6.69, 26.9], [2.77, 5.84, 44.74], [3.69, 0.65, 45.23], [0.03, 0.65, 43.46], [1.23, 5.85, 43.41], [2.44, 5.85, 41.67], [3.64, 0.65, 41.7], [0.03, 0.65, 39.97], [1.23, 5.85, 39.97], [2.43, 5.85, 38.24], [3.63, 0.65, 38.24], [0.03, 0.65, 36.51], [1.23, 5.85, 36.51], [2.43, 5.85, 34.78], [3.63, 0.65, 34.78], [0.03, 0.65, 33.05], [1.23, 5.85, 33.05], [2.44, 5.84, 31.34], [3.63, 0.66, 31.33], [0.05, 0.65, 29.62], [1.22, 5.83, 29.65], [2.38, 6.03, 27.94], [3.69, 0.67, 27.89], [2.77, 2.38, 44.74], [3.69, 4.11, 45.23], [0.03, 4.11, 43.46], [1.23, 2.38, 43.41], [2.44, 2.38, 41.67], [3.64, 4.11, 41.7], [0.03, 4.12, 39.97], [1.23, 2.38, 39.97], [2.43, 2.38, 38.24], [3.63, 4.12, 38.24], [0.03, 4.12, 36.51], [1.23, 2.38, 36.51], [2.43, 2.38, 34.78], [3.63, 4.12, 34.78], [0.03, 4.12, 33.05], [1.23, 2.38, 33.05], [2.43, 2.39, 31.33], [3.63, 4.11, 31.31], [0.01, 4.11, 29.55], [1.23, 2.39, 29.6], [2.38, 2.48, 27.85], [3.61, 4.15, 27.77]], "largest_force_eV_per_A": 0.045}, "notes_on_the_results": {"warnings": ["AlF₃'s bare levels, and so the dipole, are those of its partly filled plane, and may be far from a real surface's. So may the line-up, where the crystals hardly bond.", "Alone, the slab of AlF₃ has rearranged, moving an atom of F by 1.9 Å. Its bare levels are that slab's, and the work is measured against it."]}, "run_times": ["structure search with the learned potential PET-MAD and D3 (108 atoms): 458 s on 16 vCPUs (AMD EPYC).", "r²SCAN+rVV10 potentials and edges of a bulk crystal in our DFT code, 2 runs (2 to 8 atoms): 4 to 9 s each on 16 vCPUs (AMD EPYC).", "HSE06 band edges of a bulk crystal in our DFT code, 2 runs (2 to 8 atoms): 6 to 10 s each on 16 vCPUs (AMD EPYC, Intel Xeon).", "r²SCAN+rVV10 relaxation of a slab in our DFT code, 7 runs (44 to 108 atoms): 35 to 309 s each on 16 vCPUs (AMD EPYC, Intel Xeon).", "r²SCAN+rVV10 single point of a slab in our DFT code, 7 runs (44 to 108 atoms): 39 to 141 s each on 16 vCPUs (Intel Xeon)."]}